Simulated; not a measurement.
{"formula": "YMn9Si2", "space_group": "I4_1/amd", "property": "magnetic ground state among collinear orders", "method": {"name": "r²SCAN", "program": "dft", "known_error": "On metals of V to Ni other than oxides and halides in our tests, it told rightly whether a magnet has a net moment or is an antiferromagnet in 82 of 96, made strong magnets' net moments 14% too large on average, and gave moments to 13 of 22 that have no magnetic order. Its competing phases and elements may have used any of our builds. Put on one zero, their energies agreed within 0.13 meV per atom in nine of ten, but about one magnetic run in fifty ended in another state."}, "notes": ["The moments are spins alone, and a site's is that within a sphere whose radius is about 0.4 of its atom's shortest bond.", "A label such as Mn1 counts that element's sites, in the structure's order.", "Moments that are too large can reverse the polarisation's sign, as they do in iron.", "In our tests r²SCAN made most magnetic metals' net moments too large, a few by over half. A weak moment can be several times too large, and even a large one may not be real.", "r²SCAN's large moments on Mn made several metals' volumes over 5% too large in our tests."], "caution": "Some of these results are doubtful; see the notes after them.", "values": {"magnetic_order": "ferrimagnetic", "kind_of_order_is_decided_in_this_method": false, "net_moment_μB_per_formula_unit": 3.97, "magnetisation_T": 0.26, "site_moments_μB": {"Y": -0.05, "Mn1": 3.75, "Mn2": [3.36, -3.27]}, "spin_polarisation_at_fermi_level_percent": -4, "list_of_orders": [{"order": "the ground state's order (spins opposed in all of the Mn2–Mn2 pairs at 2.56 Å, all at 2.60 Å and half of the Mn1–Mn2 pairs at 2.80 Å)", "energy_meV_per_magnetic_atom": -282}, {"order": "spins opposed in all of the Mn2–Mn2 pairs at 2.56 Å, half at 2.60 Å and half of the Mn1–Mn2 pairs at 2.80 Å", "energy_meV_per_magnetic_atom": -239}, {"order": "spins opposed in half of the Mn2–Mn2 pairs at 2.56 Å, all at 2.60 Å and none of the Mn1–Mn2 pairs at 2.80 Å", "energy_meV_per_magnetic_atom": -209}, {"order": "parallel spins", "energy_meV_per_magnetic_atom": 0}]}, "structure": {"origin_choice": 2, "cell": {"a": 10.456, "c": 6.579}, "sites": [["Y", "4a", 0, 0.75, 0.125], ["Mn", "4b", 0, 0.25, 0.375], ["Mn", "32i", 0.122, 0.0458, 0.1804], ["Si", "8d", 0, 0, 0.5]], "relaxed_in": "r²SCAN", "starting_structure": "a guess, made by putting other elements into a known structure and scaling its cell"}, "ground_state": {"method": "r²SCAN", "program": "dft", "energy_above_hull_meV_per_atom": 40}, "notes_on_the_results": {"notes": ["By their coarse meshes of k-points, the list's energies can be several meV off.", "The polarisation is averaged over about 0.1 eV, and is negative since it favours the minority spin.", "The magnetic order is undecided, since the lowest states are too close to rank with confidence. One of them has opposed spins and no net moment, and the values are for another. Spins are opposed in all of the Mn2–Mn2 pairs at 2.56 Å and in all at 2.60 Å.", "This is the lowest state found from 96 collinear starts. The list's distances and energies, per Mn, are from rougher runs with fewer k-points, on one structure close to the final one. With the two compared states relaxed and with the full k-points, this state lies 257 meV per Mn below parallel spins. The list leaves out further states, from −177 up.", "In its magnetic order, a distortion strains the crystal by up to 0.6% and shifts atoms by up to 0.02 Å, which is averaged out in the structure that is given."]}}